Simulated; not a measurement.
{"series": "Diffusion of Ti along grain boundaries of Al (fcc)", "what_changes": "the boundary", "about": "These values are gathered from the members' own records, and the series may have further members that aren't given here. A pair of members is compared in the methods that have both. The methods disagree on it if two put it in opposite orders, each by more than any stated margin, and it's otherwise too close to tell if one is within that margin. Signs are counted likewise. A percentage is null where the mean size is within the margin. Agreement between methods doesn't show that they're right.", "quantities": [{"quantity": "activation energy in the easiest direction, in eV", "methods_and_checks": ["r²SCAN forms and saddles in the DFT code, from a learned potential's search, with the other methods as single points on those structures, scaled to their own lattices. They're at 0 K, with one defect in a small periodic cell. Each activation energy counts from the lowest state in its own cell, so a boundary that binds the mover can have a higher one than the crystal and still carry more. H, B, C, N and O were made to travel only as interstitials. This sort missed its lab check, of activation energies in metals. Differences between guests in one metal were off by 0.41 eV, or 148% of their measured size. Differences between metals' self-diffusion were off by 0.50 eV, or 54% of their measured size. Most guests' measurements are of the triple product, which includes segregation, and were compared with the route's top over the guest in the perfect crystal. The median of three of our higher-energy boundaries stood for a polycrystal. Each was taken in its easiest direction, though a real polycrystal needs the harder ones too."], "members": [{"member": "Σ3 (111)[1-10] symmetric tilt boundary", "r²SCAN": 2.27, "PBEsol": 2.2, "RPBE": 2.01}, {"member": "Σ11 (113)[1-10] symmetric tilt boundary", "r²SCAN": 1.73, "PBEsol": 1.74, "RPBE": 1.57}, {"member": "Σ5 (001) twist boundary", "note": "For Ti in place of Al, with one Al vacancy, at the boundary: at its highest point in either direction the two sides have sheared by 0.6 Å, which one defect couldn't do to a wide boundary, so that barrier may depend on the cell's width. ", "r²SCAN": 1.81, "PBEsol": 1.68, "RPBE": 1.58}, {"member": "Σ3 (112)[1-10] symmetric tilt boundary", "r²SCAN": 1.67, "PBEsol": 1.59, "RPBE": 1.47}, {"member": "Σ9 (114)[1-10] symmetric tilt boundary", "r²SCAN": 1.78, "PBEsol": 1.7, "RPBE": 1.55}, {"member": "Σ11 (332)[1-10] symmetric tilt boundary", "r²SCAN": 1.71, "PBEsol": 1.39, "RPBE": 1.31}, {"member": "Σ9 (221)[1-10] symmetric tilt boundary", "r²SCAN": 1.55, "PBEsol": 1.24, "RPBE": 1.18}, {"member": "Σ19 (331)[1-10] symmetric tilt boundary", "r²SCAN": 1.39, "PBEsol": 1.15, "RPBE": 1.11}, {"member": "Σ5 (310)[001] symmetric tilt boundary", "r²SCAN": 1.53, "PBEsol": 1.36, "RPBE": 1.3}, {"member": "Σ7 (321)[-111] symmetric tilt boundary", "note": "For Ti in place of Al, with one Al vacancy, at the boundary: the host can rebuild around it into a structure that is 0.06 eV lower in r²SCAN, at the relaxations' settings. That was set aside, so its forms here are only metastable, and a route through rebuilt ones might have a lower top.", "r²SCAN": 1.55, "PBEsol": 1.51, "RPBE": 1.39}, {"member": "Σ5 (210)[001] symmetric tilt boundary", "note": "For Ti in place of Al, with one Al vacancy, at the boundary: its highest hop along [001] moves 4 atoms at once, by 7.1 Å in all, in a cell only 8.9 Å wide, so its barrier may depend on that width.", "r²SCAN": 1.52, "PBEsol": 1.3, "RPBE": 1.23}, {"member": "Σ13 (510)[001] symmetric tilt boundary", "note": "For Ti as an interstitial, or on a site beside an interstitial Al atom, at the boundary: its highest hop along [001] moves 6 atoms at once, by 9.9 Å in all, in a cell only 10.2 Å wide, so its barrier may depend on that width.", "r²SCAN": 1.26, "PBEsol": 1.2, "RPBE": 1.08}], "agreement": {"margin": 0.05, "all methods": {"on_each_member's_sign": {"agree": 12, "disagree": 0}, "on_each_pair's_order": {"agree": 51, "disagree": 2, "too_close_to_tell": 13}}, "PBEsol against r²SCAN": {"on_each_member's_sign": {"agree": 12, "disagree": 0}, "on_each_pair's_order": {"agree": 51, "disagree": 2, "too_close_to_tell": 13}, "mean_difference": -0.142, "mean_absolute_difference_as_percent_of_the_mean_size": 8.8, "mean_absolute_difference_in_changes_between_members_as_percent_of_their_mean_size": 45.8}, "RPBE against r²SCAN": {"on_each_member's_sign": {"agree": 12, "disagree": 0}, "on_each_pair's_order": {"agree": 52, "disagree": 1, "too_close_to_tell": 13}, "mean_difference": -0.249, "mean_absolute_difference_as_percent_of_the_mean_size": 15.1, "mean_absolute_difference_in_changes_between_members_as_percent_of_their_mean_size": 31.6}}}, {"quantity": "segregation energy of the lowest state, in eV (negative where it's bound)", "methods_and_checks": ["r²SCAN forms and saddles in the DFT code, from a learned potential's search, with the other methods as single points on those structures, scaled to their own lattices. They're at 0 K, with one defect in a small periodic cell. Each activation energy counts from the lowest state in its own cell, so a boundary that binds the mover can have a higher one than the crystal and still carry more. H, B, C, N and O were made to travel only as interstitials. This sort missed its lab check, of activation energies in metals. Differences between guests in one metal were off by 0.41 eV, or 148% of their measured size. Differences between metals' self-diffusion were off by 0.50 eV, or 54% of their measured size. Most guests' measurements are of the triple product, which includes segregation, and were compared with the route's top over the guest in the perfect crystal. The median of three of our higher-energy boundaries stood for a polycrystal. Each was taken in its easiest direction, though a real polycrystal needs the harder ones too. The perfect crystal's energy, from which a segregation energy counts, is corrected to a cell of 256 sites, by r²SCAN's change there, in every method. Ti in Al still feels its images in these cells. "], "members": [{"member": "Σ3 (111)[1-10] symmetric tilt boundary", "r²SCAN": -0.01, "PBEsol": -0.02, "RPBE": -0.02}, {"member": "Σ11 (113)[1-10] symmetric tilt boundary", "r²SCAN": -0.09, "PBEsol": -0.05, "RPBE": -0.05}, {"member": "Σ5 (001) twist boundary", "note": "For Ti in place of Al, with one Al vacancy, at the boundary: at its highest point in either direction the two sides have sheared by 0.6 Å, which one defect couldn't do to a wide boundary, so that barrier may depend on the cell's width. ", "r²SCAN": -0.26, "PBEsol": -0.22, "RPBE": -0.21}, {"member": "Σ3 (112)[1-10] symmetric tilt boundary", "r²SCAN": -0.19, "PBEsol": -0.09, "RPBE": -0.09}, {"member": "Σ9 (114)[1-10] symmetric tilt boundary", "r²SCAN": -0.15, "PBEsol": -0.09, "RPBE": -0.08}, {"member": "Σ11 (332)[1-10] symmetric tilt boundary", "r²SCAN": -0.1, "PBEsol": -0.04, "RPBE": -0.03}, {"member": "Σ9 (221)[1-10] symmetric tilt boundary", "r²SCAN": 0.0, "PBEsol": 0.09, "RPBE": 0.08}, {"member": "Σ19 (331)[1-10] symmetric tilt boundary", "r²SCAN": -0.08, "PBEsol": -0.03, "RPBE": -0.03}, {"member": "Σ5 (310)[001] symmetric tilt boundary", "r²SCAN": -0.12, "PBEsol": -0.06, "RPBE": -0.06}, {"member": "Σ7 (321)[-111] symmetric tilt boundary", "note": "For Ti in place of Al, with one Al vacancy, at the boundary: the host can rebuild around it into a structure that is 0.06 eV lower in r²SCAN, at the relaxations' settings. That was set aside, so its forms here are only metastable, and a route through rebuilt ones might have a lower top.", "r²SCAN": -0.04, "PBEsol": 0.0, "RPBE": 0.01}, {"member": "Σ5 (210)[001] symmetric tilt boundary", "note": "For Ti in place of Al, with one Al vacancy, at the boundary: its highest hop along [001] moves 4 atoms at once, by 7.1 Å in all, in a cell only 8.9 Å wide, so its barrier may depend on that width.", "r²SCAN": -0.19, "PBEsol": -0.12, "RPBE": -0.11}, {"member": "Σ13 (510)[001] symmetric tilt boundary", "note": "For Ti as an interstitial, or on a site beside an interstitial Al atom, at the boundary: its highest hop along [001] moves 6 atoms at once, by 9.9 Å in all, in a cell only 10.2 Å wide, so its barrier may depend on that width.", "r²SCAN": -0.17, "PBEsol": -0.14, "RPBE": -0.12}], "agreement": {"margin": 0.05, "all methods": {"on_each_member's_sign": {"agree": 6, "disagree": 0, "too_close_to_tell": 6}, "on_each_pair's_order": {"agree": 35, "disagree": 0, "too_close_to_tell": 31}}, "PBEsol against r²SCAN": {"on_each_member's_sign": {"agree": 6, "disagree": 0, "too_close_to_tell": 6}, "on_each_pair's_order": {"agree": 37, "disagree": 0, "too_close_to_tell": 29}, "mean_difference": 0.0525, "mean_absolute_difference_as_percent_of_the_mean_size": 46.4, "mean_absolute_difference_in_changes_between_members_as_percent_of_their_mean_size": 34.5}, "RPBE against r²SCAN": {"on_each_member's_sign": {"agree": 6, "disagree": 0, "too_close_to_tell": 6}, "on_each_pair's_order": {"agree": 36, "disagree": 0, "too_close_to_tell": 30}, "mean_difference": 0.0575, "mean_absolute_difference_as_percent_of_the_mean_size": 50.7, "mean_absolute_difference_in_changes_between_members_as_percent_of_their_mean_size": 31.6}}}, {"quantity": "activation energy in the easiest direction less the perfect crystal's, in eV", "methods_and_checks": ["r²SCAN forms and saddles in the DFT code, from a learned potential's search, with the other methods as single points on those structures, scaled to their own lattices. They're at 0 K, with one defect in a small periodic cell. Each activation energy counts from the lowest state in its own cell, so a boundary that binds the mover can have a higher one than the crystal and still carry more. H, B, C, N and O were made to travel only as interstitials. This sort missed its lab check, of activation energies in metals. Differences between guests in one metal were off by 0.41 eV, or 148% of their measured size. Differences between metals' self-diffusion were off by 0.50 eV, or 54% of their measured size. Most guests' measurements are of the triple product, which includes segregation, and were compared with the route's top over the guest in the perfect crystal. The median of three of our higher-energy boundaries stood for a polycrystal. Each was taken in its easiest direction, though a real polycrystal needs the harder ones too."], "members": [{"member": "Σ3 (111)[1-10] symmetric tilt boundary", "r²SCAN": -0.05, "PBEsol": -0.06, "RPBE": -0.05}, {"member": "Σ11 (113)[1-10] symmetric tilt boundary", "r²SCAN": -0.59, "PBEsol": -0.52, "RPBE": -0.49}, {"member": "Σ5 (001) twist boundary", "note": "For Ti in place of Al, with one Al vacancy, at the boundary: at its highest point in either direction the two sides have sheared by 0.6 Å, which one defect couldn't do to a wide boundary, so that barrier may depend on the cell's width. ", "r²SCAN": -0.51, "PBEsol": -0.59, "RPBE": -0.48}, {"member": "Σ3 (112)[1-10] symmetric tilt boundary", "r²SCAN": -0.65, "PBEsol": -0.67, "RPBE": -0.59}, {"member": "Σ9 (114)[1-10] symmetric tilt boundary", "r²SCAN": -0.54, "PBEsol": -0.57, "RPBE": -0.51}, {"member": "Σ11 (332)[1-10] symmetric tilt boundary", "r²SCAN": -0.62, "PBEsol": -0.87, "RPBE": -0.74}, {"member": "Σ9 (221)[1-10] symmetric tilt boundary", "r²SCAN": -0.77, "PBEsol": -1.02, "RPBE": -0.88}, {"member": "Σ19 (331)[1-10] symmetric tilt boundary", "r²SCAN": -0.93, "PBEsol": -1.11, "RPBE": -0.95}, {"member": "Σ5 (310)[001] symmetric tilt boundary", "r²SCAN": -0.79, "PBEsol": -0.91, "RPBE": -0.76}, {"member": "Σ7 (321)[-111] symmetric tilt boundary", "note": "For Ti in place of Al, with one Al vacancy, at the boundary: the host can rebuild around it into a structure that is 0.06 eV lower in r²SCAN, at the relaxations' settings. That was set aside, so its forms here are only metastable, and a route through rebuilt ones might have a lower top.", "r²SCAN": -0.77, "PBEsol": -0.75, "RPBE": -0.67}, {"member": "Σ5 (210)[001] symmetric tilt boundary", "note": "For Ti in place of Al, with one Al vacancy, at the boundary: its highest hop along [001] moves 4 atoms at once, by 7.1 Å in all, in a cell only 8.9 Å wide, so its barrier may depend on that width.", "r²SCAN": -0.8, "PBEsol": -0.97, "RPBE": -0.83}, {"member": "Σ13 (510)[001] symmetric tilt boundary", "note": "For Ti as an interstitial, or on a site beside an interstitial Al atom, at the boundary: its highest hop along [001] moves 6 atoms at once, by 9.9 Å in all, in a cell only 10.2 Å wide, so its barrier may depend on that width.", "r²SCAN": -1.06, "PBEsol": -1.06, "RPBE": -0.98}], "agreement": {"margin": 0.05, "all methods": {"on_each_member's_sign": {"agree": 11, "disagree": 0, "too_close_to_tell": 1}, "on_each_pair's_order": {"agree": 51, "disagree": 2, "too_close_to_tell": 13}}, "PBEsol against r²SCAN": {"on_each_member's_sign": {"agree": 11, "disagree": 0, "too_close_to_tell": 1}, "on_each_pair's_order": {"agree": 51, "disagree": 2, "too_close_to_tell": 13}, "mean_difference": -0.085, "mean_absolute_difference_as_percent_of_the_mean_size": 14.9, "mean_absolute_difference_in_changes_between_members_as_percent_of_their_mean_size": 45.7}, "RPBE against r²SCAN": {"on_each_member's_sign": {"agree": 11, "disagree": 0, "too_close_to_tell": 1}, "on_each_pair's_order": {"agree": 52, "disagree": 1, "too_close_to_tell": 13}, "mean_difference": 0.0125, "mean_absolute_difference_as_percent_of_the_mean_size": 8.8, "mean_absolute_difference_in_changes_between_members_as_percent_of_their_mean_size": 30.5}}}, {"quantity": "activation energy of that mover's dilute flux in the easiest direction less the perfect crystal's, in eV (with the segregation energy counted)", "methods_and_checks": ["r²SCAN forms and saddles in the DFT code, from a learned potential's search, with the other methods as single points on those structures, scaled to their own lattices. They're at 0 K, with one defect in a small periodic cell. Each activation energy counts from the lowest state in its own cell, so a boundary that binds the mover can have a higher one than the crystal and still carry more. H, B, C, N and O were made to travel only as interstitials. This sort missed its lab check, of activation energies in metals. Differences between guests in one metal were off by 0.41 eV, or 148% of their measured size. Differences between metals' self-diffusion were off by 0.50 eV, or 54% of their measured size. Most guests' measurements are of the triple product, which includes segregation, and were compared with the route's top over the guest in the perfect crystal. The median of three of our higher-energy boundaries stood for a polycrystal. Each was taken in its easiest direction, though a real polycrystal needs the harder ones too. The perfect crystal's energy, from which a segregation energy counts, is corrected to a cell of 256 sites, by r²SCAN's change there, in every method. Ti in Al still feels its images in these cells. "], "members": [{"member": "Σ3 (111)[1-10] symmetric tilt boundary", "r²SCAN": -0.06, "PBEsol": -0.08, "RPBE": -0.07}, {"member": "Σ11 (113)[1-10] symmetric tilt boundary", "r²SCAN": -0.68, "PBEsol": -0.58, "RPBE": -0.54}, {"member": "Σ5 (001) twist boundary", "note": "For Ti in place of Al, with one Al vacancy, at the boundary: at its highest point in either direction the two sides have sheared by 0.6 Å, which one defect couldn't do to a wide boundary, so that barrier may depend on the cell's width. ", "r²SCAN": -0.77, "PBEsol": -0.81, "RPBE": -0.69}, {"member": "Σ3 (112)[1-10] symmetric tilt boundary", "r²SCAN": -0.84, "PBEsol": -0.76, "RPBE": -0.68}, {"member": "Σ9 (114)[1-10] symmetric tilt boundary", "r²SCAN": -0.69, "PBEsol": -0.66, "RPBE": -0.59}, {"member": "Σ11 (332)[1-10] symmetric tilt boundary", "r²SCAN": -0.72, "PBEsol": -0.92, "RPBE": -0.78}, {"member": "Σ9 (221)[1-10] symmetric tilt boundary", "r²SCAN": -0.77, "PBEsol": -0.93, "RPBE": -0.8}, {"member": "Σ19 (331)[1-10] symmetric tilt boundary", "r²SCAN": -1.01, "PBEsol": -1.15, "RPBE": -0.98}, {"member": "Σ5 (310)[001] symmetric tilt boundary", "r²SCAN": -0.91, "PBEsol": -0.97, "RPBE": -0.82}, {"member": "Σ7 (321)[-111] symmetric tilt boundary", "note": "For Ti in place of Al, with one Al vacancy, at the boundary: the host can rebuild around it into a structure that is 0.06 eV lower in r²SCAN, at the relaxations' settings. That was set aside, so its forms here are only metastable, and a route through rebuilt ones might have a lower top.", "r²SCAN": -0.81, "PBEsol": -0.75, "RPBE": -0.66}, {"member": "Σ5 (210)[001] symmetric tilt boundary", "note": "For Ti in place of Al, with one Al vacancy, at the boundary: its highest hop along [001] moves 4 atoms at once, by 7.1 Å in all, in a cell only 8.9 Å wide, so its barrier may depend on that width.", "r²SCAN": -0.99, "PBEsol": -1.09, "RPBE": -0.94}, {"member": "Σ13 (510)[001] symmetric tilt boundary", "note": "For Ti as an interstitial, or on a site beside an interstitial Al atom, at the boundary: its highest hop along [001] moves 6 atoms at once, by 9.9 Å in all, in a cell only 10.2 Å wide, so its barrier may depend on that width.", "r²SCAN": -1.23, "PBEsol": -1.2, "RPBE": -1.09}], "agreement": {"margin": 0.05, "all methods": {"on_each_member's_sign": {"agree": 12, "disagree": 0}, "on_each_pair's_order": {"agree": 49, "disagree": 3, "too_close_to_tell": 14}}, "PBEsol against r²SCAN": {"on_each_member's_sign": {"agree": 12, "disagree": 0}, "on_each_pair's_order": {"agree": 49, "disagree": 3, "too_close_to_tell": 14}, "mean_difference": -0.035, "mean_absolute_difference_as_percent_of_the_mean_size": 10.8, "mean_absolute_difference_in_changes_between_members_as_percent_of_their_mean_size": 40.8}, "RPBE against r²SCAN": {"on_each_member's_sign": {"agree": 12, "disagree": 0}, "on_each_pair's_order": {"agree": 50, "disagree": 3, "too_close_to_tell": 13}, "mean_difference": 0.07, "mean_absolute_difference_as_percent_of_the_mean_size": 11.0, "mean_absolute_difference_in_changes_between_members_as_percent_of_their_mean_size": 30.3}}}]}